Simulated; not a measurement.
{"material": "F-43m BP(110) on P4₂/mnm MgTa₂O₆(100)", "family": "junctions of semiconductors and insulators", "design": {"substrate": "MgTa2O6", "film": "BP", "fit": 1}, "method": "One abrupt interface between two stoichiometric slabs in vacuum, at 0 K, with the film strained to the substrate. Indices are on the axes of each space group's standard setting. Each crystal was relaxed beforehand in r²SCAN+rVV10 in VASP. The learned potential PET-MAD ranked its faces and endings, and with D3 chose the arrangement, and but for magnetic metals and some other magnets set the film's thinning and inner displacements and each slab's far face, which DFT holds as they are. r²SCAN+rVV10 in our DFT code (PAW, 480 eV, dipole correction) relaxed up to 6 Å on each side of the interface, and the same atoms of each slab alone, for up to three pairs of endings. The values are those of the pair with the highest work of separation less the cost of its two cuts, which is the potential's less what the bare slabs gain in DFT. Band edges are those of the unstrained bulk crystals in HSE06, plus any spin–orbit shift from r²SCAN in VASP, lined up by the atoms' potentials in each slab's middle, and followed to the interface along any field there.", "check_against_measurements": {"summary": "The valence offsets were compared with published measurements on 103 pairs, whatever face was measured, and the conduction offsets on 40, many of them derived from measured gaps. They were 0.91 and 0.93 eV off (root mean square). Half of the valence offsets were within 0.38 eV, but 19 missed by over 1 eV, and the worst by 3.9 eV. Sorted afterwards, those with a face that is said to be made neutral by a partly filled plane, or with a warning of a field, did no better than predicting no change, and those with a gap of over 6 eV were about 1.2 eV off. The work and the dipole are unchecked. About a fifth of the library was added after this comparison: most of its magnets, ordered alloys and semimetals, every crystal of over 24 atoms, and those with Pr, Nd or a noble gas.", "properties": {"valence offset": {"bar": "missed, with a mean error in a change of 0.92 eV, against a bar of 0.35 and 1.76 for predicting no change", "least_change_taken_as_resolved": "0.95 eV"}, "conduction offset": {"bar": "missed, with a mean error in a change of 0.70 eV, against a bar of 0.35 and 1.42 for predicting no change", "least_change_taken_as_resolved": "0.95 eV"}}}, "known_limit": "Our DFT code often warns that a k-mesh, which is shifted off Γ, lacks the crystal's symmetry. For 107 bulk crystals with that warning, the HSE06 gaps were within 0.1 eV of VASP's. Its effect on the slabs is untested.", "warnings": ["Nothing tests how far the two crystals would react in time, or whether this interface could be grown. Other faces, endings or oxygen contents can give very different values."], "caution": "Some of these results are doubtful; see the notes after them.", "substrate": {"formula": "MgTa2O6", "space_group": "P4_2/mnm", "lattice_lengths_A": [4.706, 4.706, 9.176], "face": "(100)", "cells_in_the_ending": 1, "outer_planes_before_relaxing": "O₃, MgTa₂ at 1.0 Å, O₃ at 1.9 Å, O₃ at 2.4 Å", "on_the_relaxed_bare_face": "each element's outermost atom lies at a depth of 0.0 Å for O, 1.0 Å for Mg and 1.1 Å for Ta", "hse06_gap_eV": 4.44, "r2scan_rvv10_gap_without_spin_orbit_coupling_eV": 3.41, "spin_orbit_coupling_included": true, "bare_ionisation_energy_eV": 9.03, "bare_electron_affinity_eV": 4.58}, "film": {"formula": "BP", "space_group": "F-43m", "lattice_lengths_A": [4.527, 4.527, 4.527], "face": "(110)", "cells_in_the_ending": 1, "outer_planes_before_relaxing": "BP, BP at 1.6 Å", "on_the_relaxed_bare_face": "each element's outermost atom lies at a depth of 0.0 Å for P and 0.5 Å for B", "note": "The lattice lengths are the unstrained crystal's, and the bare levels the strained film's.", "hse06_gap_eV": 1.95, "r2scan_rvv10_gap_without_spin_orbit_coupling_eV": 1.38, "spin_orbit_coupling_included": false, "bare_ionisation_energy_eV": 6.04, "bare_electron_affinity_eV": 4.09}, "fit": "3 cells of BP(110) on 1 of MgTa₂O₆(100), with [001] along [010], in 43.2 Å² and 156 atoms; the film is strained by +4.0% and −4.5% in the plane and −0.4% along its normal", "values": {"valence_offset_eV": 3.79, "conduction_offset_eV": 1.29, "work_of_separation_J_per_m2": 2.62, "shortest_distance_across_A": 1.49, "interface_dipole_eV": 0.8, "alignment": "staggered (type II), with the lower conduction edge in MgTa₂O₆ and the higher valence edge in BP"}, "standard_errors": {"valence_offset_eV": 0.2, "conduction_offset_eV": 0.2, "interface_dipole_eV": 0.2}, "definitions": {"valence_offset_eV": "The film's valence edge less the substrate's.", "conduction_offset_eV": "The film's conduction edge less the substrate's.", "work_of_separation_J_per_m2": "The energy to part the interface into two relaxed slabs, with the film still strained.", "shortest_distance_across_A": "The shortest distance between an atom of the substrate and one of the film.", "interface_dipole_eV": "How far joining raises the film's levels against the substrate's, from where a common vacuum level puts them.", "standard_errors": "Rough allowances for tied endings, a field in a slab, charge in r²SCAN's bands or a semimetal's gap on the k-mesh. They aren't statistical, and leave out the method's own error."}, "search": ["the learned potential PET-MAD, with D3's dispersion, relaxed 32 placings, and has a work of separation of 2.78 J/m² for this one", "MgTa₂O₆ ends, before relaxing and in one cell of its face, in O₃, MgTa₂ at 1.0 Å, O₃ at 1.9 Å, O₃ at 2.4 Å", "BP ends, before relaxing and in one cell of its face, in BP, BP at 1.6 Å"], "other_endings": [], "bonding": "shortest distance across 1.49 Å (B–O, the film's atom first); contacts within 1.17 times their covalent radii and 0.7 Å of both atoms' shortest: B–O 6.9 per nm² at 1.49–1.51 Å, P–Mg 2.3 per nm² at 2.58 Å, P–Ta 4.6 per nm² at 2.65 Å", "structure": {"cell_A": [[4.706, 0.0, 0.0], [0.0, 9.176, 0.0], [0.0, 0.0, 53.76]], "symbols": "O O O Mg Ta Ta O O O O O O Mg Ta Ta O O O O O O Mg Ta Ta O O O O O O Mg Ta Ta O O O O O O Mg Ta Ta O O O O O O Mg Ta Ta O O O O O O Mg Ta Ta O O O O O O Mg Ta Ta O O O B P B P B P B P B P B P B P B P B P B P B P B P B P B P B P B P B P B P B P B P B P B P B P B P B P B P B P B P B P B P B P B P B P B P B P B P B P B P B P B P B P B P", "substrate_atoms": 72, "positions_from_the_learned_potential_A": [[2.82, 6.27, 6.64], [2.83, 2.91, 6.65], [3.13, 9.18, 6.78], [2.35, 4.59, 7.62], [2.46, 1.53, 7.75], [2.46, 7.65, 7.75], [1.21, 9.17, 8.37], [1.24, 2.95, 8.61], [1.24, 6.23, 8.61], [3.69, 7.59, 9.16], [3.69, 1.59, 9.16], [3.74, 4.59, 9.19], [0.04, 9.17, 10.04], [0.01, 6.11, 10.07], [0.01, 3.07, 10.07], [0.9, 4.59, 10.96], [0.94, 1.61, 11.0], [0.94, 7.57, 11.01], [3.28, 6.2, 11.48], [3.28, 2.98, 11.48], [3.24, 0.0, 11.53], [2.35, 4.59, 12.42], [2.35, 1.54, 12.42], [2.35, 7.64, 12.42], [1.46, 0.0, 13.32], [1.4, 2.98, 13.37], [1.4, 6.19, 13.37], [3.76, 7.57, 13.83], [3.76, 1.6, 13.83], [3.81, 4.59, 13.88], [0.0, 0.0, 14.78], [0.0, 6.13, 14.78], [0.0, 3.05, 14.78], [0.9, 4.59, 15.67], [0.95, 1.6, 15.73], [0.95, 7.57, 15.73], [3.3, 6.19, 16.18], [3.3, 2.98, 16.18], [3.25, 0.0, 16.23], [2.35, 4.59, 17.13], [2.35, 1.54, 17.13], [2.35, 7.64, 17.13], [1.46, 0.0, 18.03], [1.4, 2.98, 18.08], [1.4, 6.19, 18.08], [3.76, 7.57, 18.53], [3.76, 1.6, 18.53], [3.81, 4.59, 18.59], [0.0, 0.0, 19.48], [0.0, 6.13, 19.48], [0.0, 3.05, 19.48], [0.9, 4.59, 20.39], [0.96, 1.59, 20.45], [0.96, 7.59, 20.45], [3.33, 6.2, 20.93], [3.33, 2.97, 20.94], [3.28, 0.0, 20.98], [2.36, 4.59, 21.84], [2.33, 1.54, 21.82], [2.33, 7.64, 21.82], [1.46, 9.17, 22.76], [1.41, 3.0, 22.77], [1.41, 6.17, 22.77], [3.73, 7.57, 23.31], [3.73, 1.6, 23.31], [3.8, 4.59, 23.39], [0.02, 9.17, 24.26], [4.7, 6.17, 24.16], [4.7, 3.0, 24.16], [0.99, 4.59, 25.09], [0.99, 1.66, 25.12], [0.99, 7.52, 25.12], [4.45, 3.06, 46.64], [0.73, 1.53, 47.12], [1.86, 1.53, 45.43], [3.01, 3.06, 45.42], [4.22, 3.06, 43.82], [0.71, 1.53, 43.82], [1.86, 1.53, 42.23], [3.06, 3.06, 42.23], [4.22, 3.06, 40.64], [0.7, 1.53, 40.64], [1.86, 1.53, 39.04], [3.06, 3.06, 39.04], [4.22, 3.06, 37.45], [0.7, 1.53, 37.45], [1.86, 1.53, 35.85], [3.06, 3.06, 35.85], [4.22, 3.06, 34.26], [0.7, 1.53, 34.26], [1.86, 1.53, 32.66], [3.06, 3.06, 32.66], [4.22, 3.06, 31.07], [0.7, 1.53, 31.07], [1.86, 1.53, 29.48], [3.06, 3.06, 29.48], [4.22, 3.06, 27.9], [0.69, 1.53, 27.9], [1.87, 1.54, 26.31], [3.11, 3.06, 26.27], [4.45, 6.12, 46.64], [0.73, 4.59, 47.12], [1.86, 4.59, 45.43], [3.01, 6.12, 45.42], [4.22, 6.12, 43.82], [0.71, 4.59, 43.82], [1.86, 4.59, 42.23], [3.06, 6.12, 42.23], [4.22, 6.12, 40.64], [0.7, 4.59, 40.64], [1.86, 4.59, 39.04], [3.06, 6.12, 39.04], [4.22, 6.12, 37.45], [0.7, 4.59, 37.45], [1.86, 4.59, 35.85], [3.06, 6.12, 35.85], [4.22, 6.12, 34.26], [0.7, 4.59, 34.26], [1.86, 4.59, 32.66], [3.06, 6.12, 32.66], [4.22, 6.12, 31.07], [0.7, 4.59, 31.07], [1.87, 4.59, 29.49], [3.06, 6.12, 29.48], [4.22, 6.11, 27.9], [0.71, 4.59, 27.91], [1.88, 4.59, 26.29], [3.11, 6.12, 26.27], [4.45, 9.17, 46.64], [0.73, 7.64, 47.12], [1.86, 7.65, 45.43], [3.01, 9.17, 45.42], [4.22, 9.18, 43.82], [0.71, 7.65, 43.82], [1.86, 7.65, 42.23], [3.06, 0.0, 42.23], [4.22, 0.0, 40.64], [0.7, 7.65, 40.64], [1.86, 7.65, 39.04], [3.06, 0.0, 39.04], [4.22, 0.0, 37.45], [0.7, 7.65, 37.45], [1.86, 7.65, 35.85], [3.06, 0.0, 35.85], [4.22, 0.0, 34.26], [0.7, 7.65, 34.26], [1.86, 7.65, 32.66], [3.06, 0.0, 32.66], [4.22, 9.18, 31.07], [0.7, 7.65, 31.07], [1.86, 7.65, 29.48], [3.06, 9.18, 29.48], [4.2, 9.17, 27.87], [0.69, 7.65, 27.9], [1.87, 7.64, 26.31], [3.05, 0.0, 26.26]], "relaxed_positions_A": [[2.82, 6.27, 6.64], [2.83, 2.91, 6.65], [3.13, 9.18, 6.78], [2.35, 4.59, 7.62], [2.46, 1.53, 7.75], [2.46, 7.65, 7.75], [1.21, 9.17, 8.37], [1.24, 2.95, 8.61], [1.24, 6.23, 8.61], [3.69, 7.59, 9.16], [3.69, 1.59, 9.16], [3.74, 4.59, 9.19], [0.04, 9.17, 10.04], [0.01, 6.11, 10.07], [0.01, 3.07, 10.07], [0.9, 4.59, 10.96], [0.94, 1.61, 11.0], [0.94, 7.57, 11.01], [3.28, 6.2, 11.48], [3.28, 2.98, 11.48], [3.24, 0.0, 11.53], [2.35, 4.59, 12.42], [2.35, 1.54, 12.42], [2.35, 7.64, 12.42], [1.46, 0.0, 13.32], [1.4, 2.98, 13.37], [1.4, 6.19, 13.37], [3.76, 7.57, 13.83], [3.76, 1.6, 13.83], [3.81, 4.59, 13.88], [0.0, 0.0, 14.78], [0.0, 6.13, 14.78], [0.0, 3.05, 14.78], [0.9, 4.59, 15.67], [0.95, 1.6, 15.73], [0.95, 7.57, 15.73], [3.3, 6.19, 16.18], [3.3, 2.98, 16.18], [3.25, 0.0, 16.23], [2.35, 4.59, 17.13], [2.35, 1.54, 17.13], [2.35, 7.64, 17.13], [1.46, 0.0, 18.03], [1.4, 2.98, 18.08], [1.4, 6.19, 18.08], [3.76, 7.57, 18.53], [3.76, 1.6, 18.53], [3.81, 4.59, 18.59], [0.0, 0.0, 19.48], [0.0, 6.13, 19.48], [0.0, 3.05, 19.48], [0.91, 4.59, 20.36], [0.97, 1.59, 20.42], [0.97, 7.58, 20.42], [3.34, 6.21, 20.91], [3.34, 2.97, 20.91], [3.27, 0.0, 20.98], [2.37, 4.59, 21.85], [2.32, 1.54, 21.84], [2.32, 7.64, 21.84], [1.43, 9.18, 22.74], [1.39, 3.0, 22.74], [1.39, 6.18, 22.74], [3.7, 7.56, 23.32], [3.7, 1.61, 23.32], [3.79, 4.59, 23.4], [0.0, 9.18, 24.26], [4.7, 6.18, 24.18], [4.7, 3.0, 24.18], [0.98, 4.59, 25.1], [0.98, 1.68, 25.14], [0.98, 7.5, 25.14], [4.46, 3.06, 46.67], [0.74, 1.53, 47.14], [1.87, 1.53, 45.45], [3.02, 3.06, 45.44], [4.23, 3.06, 43.84], [0.72, 1.53, 43.85], [1.87, 1.53, 42.26], [3.07, 3.06, 42.26], [4.23, 3.06, 40.66], [0.71, 1.53, 40.66], [1.87, 1.53, 39.07], [3.07, 3.06, 39.07], [4.23, 3.06, 37.47], [0.71, 1.53, 37.47], [1.87, 1.53, 35.88], [3.07, 3.06, 35.88], [4.23, 3.06, 34.29], [0.71, 1.53, 34.28], [1.87, 1.53, 32.69], [3.07, 3.06, 32.69], [4.23, 3.06, 31.09], [0.71, 1.53, 31.1], [1.88, 1.53, 29.5], [3.07, 3.06, 29.5], [4.24, 3.06, 27.91], [0.7, 1.53, 27.92], [1.87, 1.54, 26.32], [3.1, 3.06, 26.29], [4.46, 6.12, 46.67], [0.74, 4.59, 47.14], [1.87, 4.59, 45.45], [3.02, 6.12, 45.44], [4.23, 6.12, 43.84], [0.72, 4.59, 43.85], [1.87, 4.59, 42.26], [3.07, 6.12, 42.26], [4.23, 6.12, 40.66], [0.71, 4.59, 40.66], [1.87, 4.59, 39.07], [3.07, 6.12, 39.07], [4.23, 6.12, 37.47], [0.71, 4.59, 37.47], [1.87, 4.59, 35.88], [3.07, 6.12, 35.88], [4.23, 6.12, 34.29], [0.71, 4.59, 34.28], [1.87, 4.59, 32.69], [3.07, 6.12, 32.69], [4.23, 6.12, 31.09], [0.71, 4.59, 31.1], [1.88, 4.59, 29.51], [3.07, 6.12, 29.5], [4.24, 6.11, 27.91], [0.72, 4.59, 27.92], [1.88, 4.59, 26.3], [3.1, 6.11, 26.29], [4.46, 9.17, 46.67], [0.74, 7.64, 47.14], [1.87, 7.64, 45.45], [3.02, 9.17, 45.44], [4.23, 9.18, 43.84], [0.72, 7.65, 43.85], [1.87, 7.65, 42.26], [3.07, 0.0, 42.26], [4.23, 0.0, 40.66], [0.71, 7.65, 40.66], [1.87, 7.65, 39.07], [3.07, 0.0, 39.07], [4.23, 0.0, 37.47], [0.71, 7.65, 37.47], [1.87, 7.65, 35.88], [3.07, 0.0, 35.88], [4.23, 0.0, 34.29], [0.71, 7.65, 34.28], [1.87, 7.65, 32.69], [3.07, 0.0, 32.69], [4.23, 9.18, 31.09], [0.71, 7.65, 31.1], [1.87, 7.65, 29.5], [3.07, 9.18, 29.49], [4.2, 9.18, 27.89], [0.7, 7.65, 27.92], [1.87, 7.64, 26.32], [3.06, 0.0, 26.25]], "largest_force_eV_per_A": 0.016}, "notes_on_the_results": {"warnings": ["In r²SCAN's narrower gaps the two crystals' bands overlap, so charge that passes between them may make the offsets too small."]}, "run_times": ["structure search with the learned potential PET-MAD and D3 (156 atoms): 506 s on 16 vCPUs (Intel Xeon).", "r²SCAN+rVV10 potentials and edges of a bulk crystal in our DFT code, 2 runs (2 to 18 atoms): 6 to 7 s each on 16 vCPUs (AMD EPYC, Intel Xeon).", "HSE06 band edges of a bulk crystal in our DFT code, 2 runs (2 to 18 atoms): 7 to 15 s each on 16 vCPUs (Intel Xeon).", "r²SCAN+rVV10 relaxation of a slab in our DFT code, 3 runs (72 to 156 atoms): 68 to 190 s each on 16 vCPUs (AMD EPYC, Intel Xeon).", "r²SCAN+rVV10 single point of a slab in our DFT code, 3 runs (72 to 156 atoms): 30 to 180 s each on 16 vCPUs (AMD EPYC, Intel Xeon)."]}